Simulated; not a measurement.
{"material": "I4/mcm Ta₅Si₃(110) on Pnnm FeAs₂(010)", "family": "metals on semiconductors and insulators", "design": {"substrate": "FeAs2", "film": "Ta5Si3", "fit": 1}, "method": "One abrupt interface between two stoichiometric slabs in vacuum, at 0 K, with the film strained to the substrate. Indices are on the axes of each space group's standard setting. Each crystal was relaxed beforehand in r²SCAN+rVV10 in VASP. The learned potential PET-MAD ranked its faces and endings, and with D3 chose the arrangement, and but for magnetic metals and some other magnets set the film's thinning and inner displacements and each slab's far face, which DFT holds as they are. r²SCAN+rVV10 in our DFT code (PAW, 480 eV, dipole correction) relaxed up to 6 Å on each side of the interface, and the same atoms of each slab alone, for up to three pairs of endings. The values are those of the pair with the highest work of separation less the cost of its two cuts, which is the potential's less what the bare slabs gain in DFT. Band edges are those of the unstrained bulk crystals in HSE06, plus any spin–orbit shift from r²SCAN in VASP, lined up by the atoms' potentials in each slab's middle, and followed to the interface along any field there.", "check_against_measurements": {"summary": "The barriers were compared with published measurements on 249 pairs, whatever face was measured and with a pair's two barriers related by its measured gap, and were 0.45 eV off for electrons and 0.53 for holes (root mean square), with the largest misses on wide gaps. Their differences between two substrates under one metal beat predicting none, though for electrons only narrowly without the gaps of over 5 eV, but those between two metals on one substrate didn't: they were 0.44 eV off against 0.38, though 70% of those measured at 0.2 eV or more had the right sign. The works were compared with those of 62 pairs, mostly from liquid drops on ceramics or glass and then raised by 28% (the median by which the solid metals' calculated surface energies exceed their liquids' measured surface tensions), and were 0.76 J/m² too high on average, most of all on nitrides, SiC and diamond, and their differences were worse than predicting none (1.04 against 0.54 J/m²). The dipole is unchecked. Where two metals' barriers were calculated to differ by 0.65 eV or more, the measured difference was typically a third of that, so a ranking of metals is the calculation's, and may not hold in real contacts. The 25 electron barriers that were calculated at 0.6 eV or less, with 1.5 eV or more for holes, were 0.5 eV too low on average. About a fifth of the library was added after this comparison: most of its magnets, ordered alloys and semimetals, every crystal of over 24 atoms, and those with Pr, Nd or a noble gas. Eleven electron barriers with those metals, seven of them Cr's, were then 0.77 eV off, or 0.43 without Cr on BN, which was 2.2 eV too low. Three more were stopped unfinished.", "properties": {"electron barrier": {"bar": "missed, with an error in a change of substrate of 0.63 eV, against a bar of 0.40 and 1.31 for predicting no change", "least_change_taken_as_resolved": "0.65 eV"}, "hole barrier": {"bar": "missed, with an error in a change of substrate of 0.80 eV, against a bar of 0.40 and 1.71 for predicting no change", "least_change_taken_as_resolved": "0.8 eV"}}, "failed": {"a barrier's change between two metals on one substrate": "an error of 0.44 eV, against a bar of 0.40 and 0.38 for predicting no change", "work of separation": "an error in a change of 1.04 J/m², against a bar of 0.45 and 0.54 for predicting no change"}}, "known_limit": "Against measurements of liquid metals on crystals with a gap, this method's works of separation did worse than predicting no change. They are those of ideal, clean faces, and can be many times the measured ones, above all on diamond, SiC and nitrides.", "warnings": ["FeAs₂ is taken to have no magnetic order, and so has no spin here, whether or not r²SCAN would give it a moment.", "Nothing tests how far the two crystals would react in time, or whether this interface could be grown. Other faces, endings or oxygen contents can give very different values."], "caution": "Some of these results are doubtful; see the notes after them.", "substrate": {"formula": "FeAs2", "space_group": "Pnnm", "lattice_lengths_A": [5.241, 5.952, 2.864], "face": "(010)", "cells_in_the_ending": 1, "outer_planes_before_relaxing": "As, Fe at 0.8 Å, As at 1.6 Å, As at 3.0 Å", "on_the_relaxed_bare_face": "each element's outermost atom lies at a depth of 0.0 Å for As and 1.0 Å for Fe", "hse06_gap_eV": 1.32, "r2scan_rvv10_gap_without_spin_orbit_coupling_eV": 0.52, "spin_orbit_coupling_included": true, "bare_ionisation_energy_eV": 5.91, "bare_electron_affinity_eV": 4.59}, "film": {"formula": "Ta5Si3", "space_group": "I4/mcm", "lattice_lengths_A": [9.935, 9.935, 5.081], "face": "(110)", "cells_in_the_ending": 1, "outer_planes_before_relaxing": "Ta₂Si, Ta₂ at 1.1 Å, Ta₂Si₂ at 2.5 Å", "on_the_relaxed_bare_face": "each element's outermost atom lies at a depth of 0.0 Å for Si and 0.0 Å for Ta", "note": "The lattice lengths are the unstrained crystal's, and the bare levels the strained film's.", "bare_work_function_eV": 4.1}, "fit": "2 cells of Ta₅Si₃(110) on 5 of FeAs₂(010), with [001] along [100], in 75.0 Å² and 184 atoms; the film is strained by +3.2% and +1.9% in the plane and −1.2% along its normal", "values": {"electron_barrier_eV": 0.34, "hole_barrier_eV": 0.99, "work_of_separation_J_per_m2": 2.98, "shortest_distance_across_A": 2.43, "interface_dipole_eV": -0.83}, "standard_errors": {"work_of_separation_J_per_m2": 0.01, "electron_barrier_eV": 0.2, "hole_barrier_eV": 0.2, "interface_dipole_eV": 0.21, "shortest_distance_across_A": 0.02}, "definitions": {"electron_barrier_eV": "The substrate's conduction edge less the Fermi level.", "hole_barrier_eV": "The Fermi level less the substrate's valence edge.", "work_of_separation_J_per_m2": "The energy to part the interface into two relaxed slabs, with the film still strained.", "shortest_distance_across_A": "The shortest distance between an atom of the substrate and one of the film.", "interface_dipole_eV": "How far joining raises the film's levels against the substrate's, from where a common vacuum level puts them.", "standard_errors": "Rough allowances for tied endings, a field in a slab, charge in r²SCAN's bands or a semimetal's gap on the k-mesh. They aren't statistical, and leave out the method's own error."}, "search": ["the learned potential PET-MAD, with D3's dispersion, relaxed 30 placings of 3 pairs of endings, and has a work of separation of 3.49 J/m² for this one", "FeAs₂ ends, before relaxing and in one cell of its face, in As, Fe at 0.8 Å, As at 1.6 Å, As at 3.0 Å", "Ta₅Si₃ ends, before relaxing and in one cell of its face, in Ta₂Si, Ta₂ at 1.1 Å, Ta₂Si₂ at 2.5 Å"], "other_endings": ["in the same DFT with Ta₅Si₃ ending in Ta₂, Ta₂Si at 1.0 Å, Si₂ at 2.1 Å, which ranks 0.06 J/m² behind: electron barrier 0.39 eV, hole barrier 0.93 eV, dipole −0.73 eV and work of separation 2.97 J/m², with a bare work function of 4.25 eV for Ta₅Si₃ and Ta–Fe nearest across (its joined cell's furthest atom, of As, moved 0.66 Å; less sure, for charge in r²SCAN's own bands and states deep in a bare slab's gap)", "in the same DFT with Ta₅Si₃ ending in Si₂, Ta₂Si at 1.1 Å, Ta₂ at 2.1 Å, which ranks 1.08 J/m² behind: electron barrier 0.44 eV, hole barrier 0.88 eV, dipole −0.05 eV and work of separation 1.94 J/m², with a bare work function of 4.98 eV for Ta₅Si₃ and Si–As nearest across (its joined cell's furthest atom, of As, moved 0.45 Å; less sure, for charge in r²SCAN's own bands and states deep in a bare slab's gap)", "another pair of endings ties with the first, in this ranking or in the potential's alone, so its values could have come first"], "bonding": "shortest distance across 2.43 Å (Si–As, the film's atom first); contacts within 1.17 times their covalent radii and 0.7 Å of both atoms' shortest: Si–As 2.7 per nm² at 2.43–2.47 Å, Si–Fe 1.3 per nm² at 2.43 Å, Ta–As 20.0 per nm² at 2.50–2.99 Å, Ta–Fe 12.0 per nm² at 2.62–3.22 Å", "structure": {"cell_A": [[0.0, 5.241, 0.0], [-14.318, 0.0, 0.0], [0.0, 0.0, 50.4]], "symbols": "As Fe As As Fe As As Fe As As Fe As As Fe As As Fe As As Fe As As Fe As As Fe As As Fe As As Fe As As Fe As As Fe As As Fe As As Fe As As Fe As As Fe As As Fe As As Fe As As Fe As As Fe As As Fe As As Fe As As Fe As As Fe As As Fe As As Fe As As Fe As As Fe As As Fe As As Fe As As Fe As As Fe As As Fe As As Fe As As Fe As As Fe As As Fe As As Fe As As Fe As Si Si Ta Ta Si Ta Ta Ta Ta Si Si Ta Ta Si Ta Ta Si Si Ta Ta Si Ta Ta Ta Ta Si Si Ta Ta Si Ta Ta Si Si Ta Ta Si Ta Ta Ta Ta Si Si Ta Ta Si Ta Ta Si Si Ta Ta Si Ta Ta Ta Ta Si Si Ta Ta Si Ta Ta", "substrate_atoms": 120, "positions_from_the_learned_potential_A": [[-11.45, 4.29, 6.96], [-10.02, 2.69, 7.92], [-11.45, 0.96, 8.6], [-10.02, 3.56, 9.99], [-11.45, 0.0, 10.78], [-10.02, 1.67, 11.6], [-11.45, 4.31, 12.92], [-10.02, 2.62, 13.74], [-11.45, 0.94, 14.55], [-10.02, 3.56, 15.89], [-11.45, 0.0, 16.71], [-10.02, 1.69, 17.53], [-11.45, 4.31, 18.87], [-10.02, 2.62, 19.69], [-11.45, 0.94, 20.51], [-10.02, 3.56, 21.85], [-11.45, 0.0, 22.66], [-10.02, 1.69, 23.48], [-11.47, 4.28, 24.76], [-10.04, 2.61, 25.55], [-11.47, 0.91, 26.36], [-10.09, 3.63, 27.57], [-11.46, 0.0, 28.56], [-9.89, 1.72, 28.92], [-8.59, 4.29, 6.96], [-7.16, 2.69, 7.92], [-8.59, 0.96, 8.6], [-7.16, 3.56, 9.99], [-8.59, 0.0, 10.78], [-7.16, 1.67, 11.6], [-8.59, 4.31, 12.92], [-7.16, 2.62, 13.74], [-8.59, 0.94, 14.55], [-7.16, 3.56, 15.89], [-8.59, 0.0, 16.71], [-7.16, 1.69, 17.53], [-8.59, 4.31, 18.87], [-7.16, 2.62, 19.69], [-8.59, 0.94, 20.51], [-7.16, 3.56, 21.85], [-8.59, 0.0, 22.66], [-7.16, 1.69, 23.48], [-8.59, 4.28, 24.76], [-7.16, 2.64, 25.64], [-8.59, 0.91, 26.37], [-7.23, 3.72, 27.65], [-8.74, 5.1, 28.54], [-6.66, 2.38, 29.59], [-5.72, 4.29, 6.96], [-4.3, 2.69, 7.92], [-5.72, 0.96, 8.6], [-4.29, 3.56, 9.99], [-5.72, 0.0, 10.78], [-4.29, 1.67, 11.6], [-5.73, 4.31, 12.92], [-4.3, 2.62, 13.74], [-5.73, 0.94, 14.55], [-4.3, 3.56, 15.89], [-5.73, 0.0, 16.71], [-4.3, 1.69, 17.53], [-5.73, 4.31, 18.87], [-4.3, 2.62, 19.69], [-5.73, 0.94, 20.51], [-4.3, 3.56, 21.85], [-5.73, 0.0, 22.66], [-4.3, 1.69, 23.48], [-5.72, 4.32, 24.84], [-4.31, 2.64, 25.72], [-5.79, 0.96, 26.52], [-4.33, 3.86, 27.88], [-6.11, 0.15, 28.83], [-4.26, 1.4, 29.17], [-2.86, 4.29, 6.96], [-1.43, 2.69, 7.92], [-2.86, 0.96, 8.6], [-1.43, 3.56, 9.99], [-2.86, 0.0, 10.78], [-1.43, 1.67, 11.6], [-2.86, 4.31, 12.92], [-1.43, 2.62, 13.74], [-2.86, 0.94, 14.55], [-1.43, 3.56, 15.89], [-2.86, 0.0, 16.71], [-1.43, 1.69, 17.53], [-2.86, 4.31, 18.87], [-1.43, 2.62, 19.69], [-2.86, 0.94, 20.51], [-1.43, 3.56, 21.85], [-2.86, 0.0, 22.66], [-1.43, 1.69, 23.48], [-2.87, 4.29, 24.82], [-1.41, 2.61, 25.65], [-2.83, 0.92, 26.43], [-1.29, 3.64, 27.71], [-2.58, 5.19, 28.65], [-1.24, 1.66, 29.23], [-14.31, 4.29, 6.96], [-12.89, 2.69, 7.92], [-14.31, 0.96, 8.6], [-12.88, 3.56, 9.99], [-14.32, 0.0, 10.78], [-12.88, 1.67, 11.6], [0.0, 4.31, 12.92], [-12.89, 2.62, 13.74], [0.0, 0.94, 14.55], [-12.89, 3.56, 15.89], [0.0, 0.0, 16.71], [-12.89, 1.69, 17.53], [0.0, 4.31, 18.87], [-12.89, 2.62, 19.69], [0.0, 0.94, 20.51], [-12.89, 3.56, 21.85], [0.0, 0.0, 22.66], [-12.89, 1.69, 23.48], [-14.31, 4.28, 24.79], [-12.89, 2.61, 25.6], [-14.27, 0.9, 26.41], [-12.84, 3.61, 27.69], [-14.17, 5.22, 28.68], [-12.89, 1.8, 29.29], [-13.44, 4.97, 43.44], [-13.44, 2.35, 43.44], [-8.38, 3.66, 42.45], [-11.35, 3.66, 42.45], [-9.86, 1.04, 42.42], [-12.38, 1.04, 41.41], [-7.35, 1.04, 41.41], [-9.86, 4.97, 40.04], [-9.86, 2.35, 40.04], [-7.5, 3.66, 40.02], [-12.23, 3.66, 40.02], [-7.34, 1.04, 38.6], [-12.39, 1.05, 38.6], [-9.86, 1.04, 37.73], [-11.34, 3.66, 37.56], [-8.39, 3.67, 37.56], [-13.44, 2.36, 36.56], [-13.44, 4.98, 36.56], [-8.39, 1.05, 35.6], [-11.34, 1.06, 35.6], [-9.87, 3.67, 35.41], [-12.39, 3.68, 34.47], [-7.34, 3.68, 34.52], [-9.86, 2.39, 33.1], [-9.84, 5.02, 33.15], [-7.47, 1.09, 33.2], [-12.27, 1.04, 33.2], [-7.31, 3.76, 31.68], [-12.48, 3.69, 31.5], [-9.88, 3.87, 30.75], [-11.2, 1.05, 30.94], [-8.35, 1.0, 30.83], [-6.28, 2.35, 43.44], [-6.28, 4.97, 43.44], [-1.22, 1.04, 42.45], [-4.19, 1.04, 42.45], [-2.7, 3.66, 42.42], [-5.22, 3.66, 41.41], [-0.19, 3.66, 41.41], [-2.71, 2.35, 40.04], [-2.71, 4.97, 40.04], [-0.34, 1.04, 40.02], [-5.07, 1.04, 40.02], [-0.18, 3.66, 38.6], [-5.23, 3.67, 38.6], [-2.7, 3.66, 37.73], [-4.18, 1.04, 37.56], [-1.23, 1.05, 37.56], [-6.28, 4.98, 36.56], [-6.28, 2.36, 36.56], [-1.23, 3.66, 35.54], [-4.18, 3.65, 35.55], [-2.71, 1.07, 35.39], [-5.21, 1.03, 34.52], [-0.21, 1.04, 34.5], [-2.71, 4.91, 33.15], [-2.71, 2.31, 33.04], [-0.33, 3.62, 33.05], [-5.07, 3.6, 33.06], [-0.08, 1.09, 31.59], [-5.32, 1.01, 31.64], [-2.75, 0.7, 30.92], [-4.29, 3.72, 30.54], [-1.27, 3.78, 30.64]], "relaxed_positions_A": [[-11.45, 4.29, 6.96], [-10.02, 2.69, 7.92], [-11.45, 0.96, 8.6], [-10.02, 3.56, 9.99], [-11.45, 0.0, 10.78], [-10.02, 1.67, 11.6], [-11.45, 4.31, 12.92], [-10.02, 2.62, 13.74], [-11.45, 0.94, 14.55], [-10.02, 3.56, 15.89], [-11.45, 0.0, 16.71], [-10.02, 1.69, 17.53], [-11.45, 4.31, 18.87], [-10.02, 2.62, 19.69], [-11.45, 0.94, 20.51], [-10.02, 3.56, 21.85], [-11.45, 0.0, 22.66], [-10.02, 1.69, 23.48], [-11.47, 4.29, 24.76], [-10.05, 2.62, 25.56], [-11.47, 0.94, 26.38], [-10.09, 3.64, 27.57], [-11.46, 0.04, 28.54], [-9.89, 1.74, 28.97], [-8.59, 4.29, 6.96], [-7.16, 2.69, 7.92], [-8.59, 0.96, 8.6], [-7.16, 3.56, 9.99], [-8.59, 0.0, 10.78], [-7.16, 1.67, 11.6], [-8.59, 4.31, 12.92], [-7.16, 2.62, 13.74], [-8.59, 0.94, 14.55], [-7.16, 3.56, 15.89], [-8.59, 0.0, 16.71], [-7.16, 1.69, 17.53], [-8.59, 4.31, 18.87], [-7.16, 2.62, 19.69], [-8.59, 0.94, 20.51], [-7.16, 3.56, 21.85], [-8.59, 0.0, 22.66], [-7.16, 1.69, 23.48], [-8.59, 4.28, 24.76], [-7.16, 2.63, 25.64], [-8.61, 0.92, 26.38], [-7.23, 3.7, 27.69], [-8.75, 5.15, 28.47], [-6.71, 2.36, 29.64], [-5.72, 4.29, 6.96], [-4.3, 2.69, 7.92], [-5.72, 0.96, 8.6], [-4.29, 3.56, 9.99], [-5.72, 0.0, 10.78], [-4.29, 1.67, 11.6], [-5.73, 4.31, 12.92], [-4.3, 2.62, 13.74], [-5.73, 0.94, 14.55], [-4.3, 3.56, 15.89], [-5.73, 0.0, 16.71], [-4.3, 1.69, 17.53], [-5.73, 4.31, 18.87], [-4.3, 2.62, 19.69], [-5.73, 0.94, 20.51], [-4.3, 3.56, 21.85], [-5.73, 0.0, 22.66], [-4.3, 1.69, 23.48], [-5.72, 4.31, 24.86], [-4.3, 2.63, 25.73], [-5.79, 0.97, 26.56], [-4.34, 3.84, 27.95], [-6.12, 0.14, 28.81], [-4.28, 1.37, 29.29], [-2.86, 4.29, 6.96], [-1.43, 2.69, 7.92], [-2.86, 0.96, 8.6], [-1.43, 3.56, 9.99], [-2.86, 0.0, 10.78], [-1.43, 1.67, 11.6], [-2.86, 4.31, 12.92], [-1.43, 2.62, 13.74], [-2.86, 0.94, 14.55], [-1.43, 3.56, 15.89], [-2.86, 0.0, 16.71], [-1.43, 1.69, 17.53], [-2.86, 4.31, 18.87], [-1.43, 2.62, 19.69], [-2.86, 0.94, 20.51], [-1.43, 3.56, 21.85], [-2.86, 0.0, 22.66], [-1.43, 1.69, 23.48], [-2.87, 4.29, 24.84], [-1.41, 2.61, 25.67], [-2.84, 0.93, 26.49], [-1.29, 3.65, 27.77], [-2.57, 5.21, 28.68], [-1.22, 1.65, 29.3], [-14.31, 4.29, 6.96], [-12.89, 2.69, 7.92], [-14.31, 0.96, 8.6], [-12.88, 3.56, 9.99], [-14.32, 0.0, 10.78], [-12.88, 1.67, 11.6], [0.0, 4.31, 12.92], [-12.89, 2.62, 13.74], [0.0, 0.94, 14.55], [-12.89, 3.56, 15.89], [0.0, 0.0, 16.71], [-12.89, 1.69, 17.53], [0.0, 4.31, 18.87], [-12.89, 2.62, 19.69], [0.0, 0.94, 20.51], [-12.89, 3.56, 21.85], [0.0, 0.0, 22.66], [-12.89, 1.69, 23.48], [-14.32, 4.29, 24.8], [-12.89, 2.62, 25.61], [-14.28, 0.92, 26.43], [-12.84, 3.62, 27.72], [-14.15, 5.27, 28.64], [-12.88, 1.82, 29.35], [-13.42, 4.93, 43.54], [-13.42, 2.3, 43.54], [-8.36, 3.61, 42.55], [-11.33, 3.61, 42.55], [-9.84, 0.99, 42.52], [-12.36, 0.99, 41.51], [-7.33, 0.99, 41.51], [-9.85, 4.92, 40.14], [-9.85, 2.3, 40.14], [-7.49, 3.61, 40.12], [-12.21, 3.61, 40.12], [-7.32, 0.99, 38.7], [-12.37, 1.0, 38.7], [-9.84, 0.99, 37.83], [-11.32, 3.61, 37.66], [-8.37, 3.62, 37.66], [-13.42, 2.31, 36.66], [-13.42, 4.93, 36.66], [-8.37, 1.0, 35.69], [-11.33, 1.0, 35.69], [-9.85, 3.61, 35.52], [-12.37, 3.63, 34.58], [-7.32, 3.62, 34.61], [-9.84, 2.35, 33.21], [-9.82, 4.98, 33.28], [-7.47, 1.08, 33.25], [-12.23, 1.0, 33.28], [-7.28, 3.72, 31.77], [-12.5, 3.69, 31.53], [-9.89, 3.81, 30.92], [-11.17, 1.04, 31.01], [-8.33, 0.89, 30.87], [-6.26, 2.3, 43.54], [-6.26, 4.92, 43.54], [-1.2, 0.99, 42.55], [-4.17, 0.99, 42.55], [-2.68, 3.61, 42.52], [-5.2, 3.61, 41.51], [-0.18, 3.61, 41.51], [-2.69, 2.3, 40.14], [-2.69, 4.92, 40.14], [-0.33, 0.99, 40.12], [-5.05, 0.99, 40.12], [-0.16, 3.61, 38.7], [-5.21, 3.62, 38.7], [-2.69, 3.61, 37.83], [-4.16, 0.99, 37.66], [-1.21, 1.0, 37.66], [-6.27, 4.93, 36.66], [-6.27, 2.31, 36.66], [-1.2, 3.62, 35.65], [-4.17, 3.6, 35.65], [-2.69, 1.02, 35.5], [-5.19, 0.98, 34.61], [-0.18, 0.99, 34.59], [-2.69, 4.86, 33.25], [-2.69, 2.26, 33.15], [-0.31, 3.56, 33.14], [-5.04, 3.56, 33.15], [-0.06, 1.03, 31.69], [-5.28, 0.96, 31.74], [-2.71, 0.67, 31.01], [-4.23, 3.71, 30.63], [-1.25, 3.74, 30.72]], "largest_force_eV_per_A": 0.044}, "notes_on_the_results": {"warnings": ["Alone, the slab of FeAs₂ has states deep in its gap, as a face that isn't fully reconstructed does. Its bare levels, the dipole and the work may therefore be far from a real surface's, and so may the line-up where the crystals hardly bond.", "The Fermi level has reached r²SCAN's own conduction band, whose carriers hold it back, so the barriers are less sure. The edges are read just behind the relaxed atoms."]}, "run_times": ["structure search with the learned potential PET-MAD and D3 (184 atoms): 383 s on 16 vCPUs (AMD EPYC).", "r²SCAN+rVV10 potentials and edges of a bulk crystal in our DFT code (6 atoms): 11 s on 16 vCPUs (AMD EPYC).", "HSE06 band edges of a bulk crystal in our DFT code (6 atoms): 8 s on 16 vCPUs (AMD EPYC).", "r²SCAN+rVV10 relaxation of a slab in our DFT code, 7 runs (64 to 184 atoms): 99 to 3,705 s each on 16 vCPUs (AMD EPYC, Intel Xeon).", "r²SCAN+rVV10 single point of a slab in our DFT code, 7 runs (64 to 184 atoms): 39 to 666 s each on 16 vCPUs (AMD EPYC, Intel Xeon)."]}